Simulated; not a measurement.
{"formula": "La5Sn3N", "space_group": "C2/m", "property": "plasma frequency and Fermi velocity", "method": {"name": "r²SCAN", "program": "The DFT code and BoltzTraP2 26.3.1", "known_error": "In our tests on 28 metals, its plasma frequencies missed the measured ones by 13% in the median and were mostly too high, most of all in the magnets Fe and FeSn, at 1.7 and 2.6 times the measured."}, "notes": ["BoltzTraP2 interpolated the bands from 826 irreducible k-points. The sums over the Fermi surface are at 300 K, without spin–orbit coupling. The plasma frequency is Drude's, unscreened. All electrons are taken to have one mean free path λ, which isn't calculated. Correlations that make electrons heavier are left out."], "caution": "Some of these results are doubtful; see the notes after them.", "structure": {"cell": {"a": 9.441, "b": 16.335, "c": 6.93, "beta": 89.68}, "sites": [["La", "4g", 0, 0.3233, 0], ["La", "4h", 0, 0.3435, 0.5], ["La", "4i", 0.2137, 0, 0.238], ["La", "8j", 0.1076, 0.1073, 0.7438], ["Sn", "4i", 0.4059, 0, 0.7743], ["Sn", "8j", 0.2026, 0.2026, 0.2623], ["N", "2a", 0, 0, 0], ["N", "2c", 0, 0, 0.5]], "relaxed_in": "r²SCAN", "starting_structure": "a guess, made by putting other elements into another crystal's structure, and relaxing or resizing it with learned potentials"}, "values": {"plasma_frequency_eV": 0.7, "rms_fermi_velocity_1e5_m_per_s": 1.63, "resistivity_times_mean_free_path_1e-16_ohm_m2": 183, "lowest_plasma_frequency_eV": 0.63, "highest_plasma_frequency_eV": 0.77, "resistivity_times_mean_free_path_along_best_axis_1e-16_ohm_m2": 152, "resistivity_times_mean_free_path_along_worst_axis_1e-16_ohm_m2": 211}, "ground_state": {"method": "r²SCAN", "program": "dft", "energy_above_hull_meV_per_atom": 7, "magnetic_order": "none"}, "notes_on_the_results": {"notes": ["The plasma frequency is 0.77 eV at 5° from [101], 0.68 along b and 0.63 at 13° from [10−1], with a root mean square of 0.70. On their own k-mesh, these sums have 0.21 states per eV and atom at the Fermi level.", "The resistivity times λ is 152 × 10⁻¹⁶ Ω m² at 11° from [101], 200 along b and 211 at 7° from [10−1], with a harmonic mean of 183.", "In this method it has few carriers, whose number rests on a slight overlap of the bands, so these figures are only rough."]}, "run_times": {"this_property": ["r²SCAN single point with band energies, 7 runs (18 atoms, 96 k-points): from 22 s (bands at 52 k-points) to 82 s (bands at 826 k-points) on 16 vCPUs, summing to 6.2 min.", "BoltzTraP2, band interpolation and Boltzmann transport, 4 runs (18 atoms, 10 bands): from 4 s (52 irreducible k-points) to 6 s (826 irreducible k-points) on 4 vCPUs (AMD EPYC), summing to 19 s.", "Together these used 1.7 vCPU-hours."]}}